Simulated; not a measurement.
{"material": "amorphous Si₇₃La₁₄Al₁₃ oxide", "family": "silicate, aluminate and oxynitride glasses", "design": {"Al": 13, "Mg": 0, "Sr": 0, "La": 14, "Y": 0, "Sc": 0, "Ta": 0, "Ti": 0, "nitrogen": 0}, "nominal_atomic_percent": {"Si": 25.48, "La": 4.89, "Al": 4.54, "O": 65.1}, "method": "One small cell of this glass, which a learned potential quenched from the melt. r²SCAN in the DFT code relaxed the atoms without spin, in a cell whose volume the potential had set, and HSE06 was run on the result. A gap lies between a cell's highest filled and lowest empty levels at Γ, so tail and defect states count. The formation energy is from the elements' crystals and O₂ and N₂ molecules, with no correction. The quench is many orders of magnitude faster than any real melt's, and the glass has no hydrogen or pores, so a deposited film may be denser or lighter. This composition may crystallise or unmix when it is really melted.", "check_against_measurements": "None of these values has been checked against measurements.", "atoms_in_the_cell": {"Al": 4, "La": 4, "O": 52, "Si": 20}, "shows_crystalline_order": false, "formation_energy_ev_per_atom": -3.079, "r2scan_gap_ev": 4.924, "hse06_gap_ev": 6.358, "relaxation": {"converged": true, "steps": 8, "energy_change_ev": -0.094, "largest_force_left_ev_per_angstrom": 0.012}, "structure_from_the_learned_potential": {"cubic_cell_side_angstrom": 10.571, "positions_angstrom": {"Al": [[5.571, 4.187, 6.511], [5.04, 1.597, 4.542], [5.912, 7.771, 3.318], [4.39, 6.768, 8.139]], "La": [[3.82, 9.367, 9.807], [0.383, 3.349, 7.707], [2.264, 10.527, 6.686], [3.838, 2.509, 9.055]], "O": [[3.28, 1.355, 4.896], [7.801, 6.769, 9.955], [8.98, 2.095, 1.592], [6.176, 0.967, 5.641], [9.605, 4.916, 10.45], [9.152, 10.166, 2.408], [0.781, 6.128, 3.992], [7.886, 4.508, 8.558], [3.164, 2.537, 2.058], [0.346, 1.36, 6.121], [7.121, 4.7, 6.002], [3.61, 7.954, 7.039], [3.022, 6.222, 5.193], [4.246, 0.844, 0.357], [4.601, 3.376, 5.176], [7.825, 6.833, 7.33], [8.408, 2.072, 6.466], [10.477, 4.137, 2.218], [7.035, 4.561, 0.532], [8.086, 0.204, 0.054], [1.63, 8.19, 2.587], [0.13, 0.333, 0.526], [2.096, 4.446, 8.926], [9.594, 2.438, 4.116], [2.879, 10.458, 2.388], [5.715, 7.817, 8.734], [9.725, 4.971, 6.768], [3.885, 0.289, 8.174], [3.329, 6.767, 9.576], [3.016, 8.897, 4.677], [8.918, 10.526, 4.955], [1.538, 9.71, 9.088], [9.787, 0.499, 8.661], [7.915, 4.111, 2.93], [5.28, 7.514, 4.931], [9.878, 8.3, 3.997], [1.914, 3.87, 4.88], [1.424, 5.706, 0.578], [5.331, 3.977, 2.378], [4.672, 5.2, 7.552], [1.433, 1.745, 9.219], [3.717, 4.478, 0.353], [5.193, 1.116, 2.911], [5.863, 2.736, 7.492], [7.252, 8.831, 3.593], [2.664, 2.629, 7.012], [10.061, 6.756, 1.837], [7.128, 0.661, 8.219], [4.397, 8.33, 2.454], [6.46, 6.345, 2.501], [8.182, 8.968, 8.692], [2.938, 5.072, 2.807]], "Si": [[3.796, 4.031, 1.936], [8.049, 5.178, 10.028], [10.533, 5.361, 1.143], [9.22, 0.572, 1.165], [6.893, 1.603, 6.928], [8.708, 9.427, 3.76], [8.296, 10.517, 9.044], [6.697, 4.825, 2.126], [3.923, 1.075, 1.928], [2.593, 5.406, 10.098], [8.183, 5.25, 7.065], [0.624, 0.393, 9.552], [2.151, 5.333, 4.188], [9.476, 1.416, 5.379], [3.03, 2.867, 5.482], [3.01, 8.957, 2.996], [0.288, 7.4, 3.109], [9.238, 3.202, 2.747], [7.335, 7.616, 8.648], [3.794, 7.617, 5.456]]}}, "structure_relaxed_by_dft": {"cubic_cell_side_angstrom": 10.571, "positions_angstrom": {"Al": [[5.59, 4.19, 6.512], [5.034, 1.56, 4.545], [5.932, 7.75, 3.365], [4.378, 6.766, 8.135]], "La": [[3.814, 9.373, 9.822], [0.358, 3.381, 7.701], [2.213, 10.548, 6.739], [3.843, 2.505, 9.064]], "O": [[3.264, 1.345, 4.891], [7.738, 6.747, 9.931], [8.985, 2.124, 1.544], [6.165, 0.938, 5.654], [9.598, 4.959, 10.459], [9.128, 10.203, 2.413], [0.781, 6.119, 3.977], [7.955, 4.505, 8.53], [3.157, 2.55, 2.066], [0.323, 1.407, 6.116], [7.133, 4.687, 5.974], [3.578, 7.96, 7.057], [3.02, 6.252, 5.198], [4.209, 0.854, 0.362], [4.613, 3.348, 5.194], [7.779, 6.819, 7.304], [8.395, 2.069, 6.46], [10.468, 4.149, 2.212], [7.03, 4.549, 0.511], [8.1, 0.197, 0.043], [1.667, 8.172, 2.601], [0.132, 0.351, 0.521], [2.102, 4.437, 8.926], [9.565, 2.423, 4.089], [2.861, 10.454, 2.388], [5.692, 7.835, 8.715], [9.739, 5.0, 6.713], [3.88, 0.295, 8.186], [3.323, 6.758, 9.578], [3.02, 8.927, 4.705], [8.931, 10.52, 4.971], [1.554, 9.682, 9.114], [9.806, 0.434, 8.648], [7.913, 4.118, 2.917], [5.284, 7.503, 4.978], [9.919, 8.333, 3.991], [1.944, 3.882, 4.886], [1.425, 5.702, 0.592], [5.342, 3.957, 2.359], [4.697, 5.198, 7.565], [1.444, 1.703, 9.171], [3.71, 4.48, 0.358], [5.18, 1.092, 2.907], [5.878, 2.739, 7.51], [7.275, 8.82, 3.623], [2.66, 2.615, 7.009], [10.061, 6.776, 1.845], [7.131, 0.646, 8.218], [4.424, 8.352, 2.511], [6.46, 6.337, 2.494], [8.172, 8.944, 8.699], [2.986, 5.096, 2.83]], "Si": [[3.798, 4.036, 1.935], [8.047, 5.172, 10.002], [10.523, 5.382, 1.15], [9.221, 0.58, 1.156], [6.885, 1.592, 6.933], [8.72, 9.434, 3.768], [8.306, 10.492, 9.034], [6.699, 4.824, 2.1], [3.897, 1.081, 1.938], [2.589, 5.403, 10.095], [8.199, 5.261, 7.025], [0.633, 0.368, 9.554], [2.163, 5.345, 4.197], [9.459, 1.426, 5.37], [3.042, 2.853, 5.483], [3.028, 8.968, 3.024], [0.31, 7.405, 3.105], [9.23, 3.205, 2.724], [7.306, 7.604, 8.627], [3.795, 7.647, 5.48]]}}, "run_times": ["a learned potential's quench at 7 K/ps in LAMMPS, 4 melts to a run, 4 runs (401 atoms): 4,134 to 4,188 s each on 4 vCPUs (AMD EPYC).", "a learned potential's quench of 6 small cells in LAMMPS (80 atoms): 247 s on 4 vCPUs (AMD EPYC).", "r²SCAN relaxation, 6 runs (78 to 83 atoms): 33 to 47 s each on 16 vCPUs (AMD EPYC, Intel Xeon).", "r²SCAN single point, 6 runs (78 to 83 atoms): 6 to 10 s each on 16 vCPUs (AMD EPYC, Intel Xeon).", "HSE06 single point, 6 runs (78 to 83 atoms): 12 to 26 s each on 16 vCPUs (AMD EPYC, Intel Xeon)."]}